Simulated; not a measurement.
{"formula": "La2AlSn", "space_group": "Amm2", "property": "orbital make-up of the electronic states", "method": {"name": "r²SCAN, with Löwdin's projections of the states", "program": "our DFT code", "known_error": "In our tests on 61 crystals, our DFT code and VASP agreed within 0.05 eV on a centre and 1 point on a share nine times in ten, but another choice of orbitals often changes a share by 10 to 60% of itself, and typically moves a centre by 0.1 eV, or by 0.3 for an early metal's d and 0.7 for a metal's p."}, "notes": ["Our DFT code projects the states on free atoms' orbitals, made orthogonal by Löwdin's method, and our own script averages over energy, so counts and shares are approximate.", "A shell's centre is the mean energy of the middle 80% of its filled states, over all its element's atoms, and its marks are the means around their 10% and 90% points. Its count includes its share of the bonds, so a formally empty shell has one too.", "Energies are from the Fermi level, and states are counted down to −12 eV, or −17 for La 5d, Al 3p, Sn 5s and Sn 5p. A shell may have gaps between its marks, so its centre is a mean and needn't be a level. Weight in a distant band can pull a mark far out, and the centre too.", "Densities of states are of both spins, and are converged to about 5%, except beside narrow peaks and in dips. Those at the Fermi level are averaged over about 0.1 eV, so beside a steep edge they take in its tail.", "The rest of the states lies in shells that aren't named, such as most elements' outer s, or in no orbital, as between the atoms. Most metals' empty p shells aren't projected on, so their neighbours' counts and shares take in part of that weight.", "The d shell of La is wide enough to take in part of the neighbours' states, so its weight in the filled states and at the Fermi level can be too high.", "The f shell of La is empty in the free atom, so its count is mixed in from other states, and its weight in the filled states and at the Fermi level depends much on the projection.", "These states are calculated without spin–orbit coupling, which would split Sn 5p.", "The remaining notes are on the crystal's structure and ground state.", "r²SCAN can give a metal moments that are too large, or that the real one lacks, and can choose the wrong order."], "caution": "The crystal's structure or ground state is in some doubt; see the notes after the results.", "values": {"filled_shells": {"La 5d": {"electrons_per_atom": 2.1, "centre_eV": -1.45, "lower_mark_eV": -5.0, "upper_mark_eV": -0.3}, "La 4f": {"electrons_per_atom": 0.1, "centre_eV": -1.2, "lower_mark_eV": -3.7, "upper_mark_eV": -0.2}, "Al 3p": {"electrons_per_atom": 2.1, "centre_eV": -1.58, "lower_mark_eV": -5.4, "upper_mark_eV": -0.4}, "Sn 5s": {"electrons_per_atom": 1.3, "centre_eV": -7.39, "lower_mark_eV": -8.2, "upper_mark_eV": -4.3}, "Sn 5p": {"electrons_per_atom": 2.9, "centre_eV": -2.03, "lower_mark_eV": -4.4, "upper_mark_eV": -0.9}}, "states_at_the_fermi_level_per_eV_per_atom": 0.49, "mean_states_per_eV_per_atom_in_ranges_from_the_fermi_level": {"−1.5 to 0 eV": 0.87, "−0.3 to 0 eV": 0.58, "0 to 0.3 eV": 0.56, "0 to 1.5 eV": 0.79}, "shares_at_the_fermi_level_percent": {"La 5d": 72, "Al 3p": 11, "Sn 5p": 6, "La 4f": 5, "the rest": 6}, "states_at_the_fermi_level_per_eV_per_atom_of_its_element": {"La 5d": 0.7, "La 4f": 0.047, "Al 3p": 0.21, "Sn 5s": 0.008, "Sn 5p": 0.11}}, "structure": {"cell": {"a": 4.398, "b": 4.745, "c": 11.923}, "sites": [["La", "2a", 0, 0, 0], ["La", "2b", 0.5, 0, 0.2834], ["Al", "2a", 0, 0, 0.7173], ["Sn", "2b", 0.5, 0, 0.5715]], "relaxed_in": "r²SCAN", "starting_structure": "a guess, made by putting other elements into another crystal's structure, and relaxing or resizing it with learned potentials"}, "ground_state": {"method": "r²SCAN", "program": "our DFT code", "energy_above_hull_meV_per_atom": 36, "magnetic_order": "ferromagnetic", "kind_of_order_is_decided_in_this_method": false}, "notes_on_the_results": {"notes": ["Within 1.5 eV of the Fermi level the density of states, per eV and atom and averaged over about 0.1 eV, is highest (1.51) at the upper end of that range. Within 1.5 eV of the Fermi level it is lowest (0.49) at the Fermi level.", "The remaining notes are on the crystal's structure and ground state.", "The magnetic order is undecided, since the lowest states are too close to rank with confidence."]}, "run_times": {"this_property": ["Our DFT code, r²SCAN single point with density of states (4 atoms, 8×8×8 k-mesh, 15×15×15 k-mesh for the density of states, spin-polarised): 78 s on 16 vCPUs (AMD EPYC)."]}}